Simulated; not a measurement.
{"material": "I4/m Ga₂Te₅(121) on Fdd2 Sr₃P₄(110)", "family": "junctions of semiconductors and insulators", "design": {"substrate": "Sr3P4", "film": "Ga2Te5", "fit": 1}, "method": "One abrupt interface between two stoichiometric slabs in vacuum, at 0 K, with the film strained to the substrate. Indices are on the axes of each space group's standard setting. Each crystal was relaxed beforehand in r²SCAN+rVV10 in VASP. The learned potential PET-MAD ranked its faces and endings, and with D3 chose the arrangement, and but for magnetic metals and some other magnets set the film's thinning and inner displacements and each slab's far face, which DFT holds as they are. r²SCAN+rVV10 in our DFT code (PAW, 480 eV, dipole correction) relaxed up to 6 Å on each side of the interface, and the same atoms of each slab alone, for up to three pairs of endings. The values are those of the pair with the highest work of separation less the cost of its two cuts, which is the potential's less what the bare slabs gain in DFT. Band edges are those of the unstrained bulk crystals in HSE06, plus any spin–orbit shift from r²SCAN in VASP, lined up by the atoms' potentials in each slab's middle, and followed to the interface along any field there.", "check_against_measurements": {"summary": "The valence offsets were compared with published measurements on 103 pairs, whatever face was measured, and the conduction offsets on 40, many of them derived from measured gaps. They were 0.91 and 0.93 eV off (root mean square). Half of the valence offsets were within 0.38 eV, but 19 missed by over 1 eV, and the worst by 3.9 eV. Sorted afterwards, those with a face that is said to be made neutral by a partly filled plane, or with a warning of a field, did no better than predicting no change, and those with a gap of over 6 eV were about 1.2 eV off. The work and the dipole are unchecked. About a fifth of the library was added after this comparison: most of its magnets, ordered alloys and semimetals, every crystal of over 24 atoms, and those with Pr, Nd or a noble gas.", "properties": {"valence offset": {"bar": "missed, with a mean error in a change of 0.92 eV, against a bar of 0.35 and 1.76 for predicting no change", "least_change_taken_as_resolved": "0.95 eV"}, "conduction offset": {"bar": "missed, with a mean error in a change of 0.70 eV, against a bar of 0.35 and 1.42 for predicting no change", "least_change_taken_as_resolved": "0.95 eV"}}}, "known_limit": "Our DFT code often warns that a k-mesh, which is shifted off Γ, lacks the crystal's symmetry. For 107 bulk crystals with that warning, the HSE06 gaps were within 0.1 eV of VASP's. Its effect on the slabs is untested.", "warnings": ["Nothing tests how far the two crystals would react in time, or whether this interface could be grown. Other faces, endings or oxygen contents can give very different values."], "caution": "Some of these results are doubtful; see the notes after them.", "substrate": {"formula": "Sr3P4", "space_group": "Fdd2", "lattice_lengths_A": [14.271, 17.356, 5.837], "face": "(110)", "cells_in_the_ending": 1, "outer_planes_before_relaxing": "P, Sr₂ at 0.7 Å, P₃ at 1.7 Å, Sr₂ at 2.6 Å", "on_the_relaxed_bare_face": "each element's outermost atom lies at a depth of 0.0 Å for P and 0.7 Å for Sr", "hse06_gap_eV": 1.5, "r2scan_rvv10_gap_without_spin_orbit_coupling_eV": 1.08, "spin_orbit_coupling_included": true, "bare_ionisation_energy_eV": 3.95, "bare_electron_affinity_eV": 2.45}, "film": {"formula": "Ga2Te5", "space_group": "I4/m", "lattice_lengths_A": [8.016, 8.016, 6.861], "face": "(121)", "cells_in_the_ending": 1, "outer_planes_before_relaxing": "Ga, Te at 0.3 Å, Te₃ at 0.8 Å, Te at 1.3 Å", "on_the_relaxed_bare_face": "each element's outermost atom lies at a depth of 0.0 Å for Te and 0.8 Å for Ga", "note": "The lattice lengths are the unstrained crystal's, and the bare levels the strained film's.", "hse06_gap_eV": 1.5, "r2scan_rvv10_gap_without_spin_orbit_coupling_eV": 1.18, "spin_orbit_coupling_included": true, "bare_ionisation_energy_eV": 5.66, "bare_electron_affinity_eV": 4.17}, "fit": "2 cells of Ga₂Te₅(121) on 2 of Sr₃P₄(110), with [11-3] along [001], in 131.2 Å² and 210 atoms; the film is strained by −0.6% and −4.9% in the plane and +0.7% along its normal", "values": {"valence_offset_eV": -0.04, "conduction_offset_eV": -0.04, "work_of_separation_J_per_m2": 0.8, "shortest_distance_across_A": 2.37, "interface_dipole_eV": 1.67, "alignment": "between types I and II, as the two valence edges are nearly level"}, "standard_errors": {}, "definitions": {"valence_offset_eV": "The film's valence edge less the substrate's.", "conduction_offset_eV": "The film's conduction edge less the substrate's.", "work_of_separation_J_per_m2": "The energy to part the interface into two relaxed slabs, with the film still strained.", "shortest_distance_across_A": "The shortest distance between an atom of the substrate and one of the film.", "interface_dipole_eV": "How far joining raises the film's levels against the substrate's, from where a common vacuum level puts them."}, "search": ["the learned potential PET-MAD, with D3's dispersion, relaxed 32 placings, and has a work of separation of 0.94 J/m² for this one", "Sr₃P₄ ends, before relaxing and in one cell of its face, in P, Sr₂ at 0.7 Å, P₃ at 1.7 Å, Sr₂ at 2.6 Å", "Ga₂Te₅ ends, before relaxing and in one cell of its face, in Ga, Te at 0.3 Å, Te₃ at 0.8 Å, Te at 1.3 Å"], "other_endings": [], "bonding": "shortest distance across 2.37 Å (Ga–P, the film's atom first); contacts within 1.17 times their covalent radii and 0.7 Å of both atoms' shortest: Ga–P 1.5 per nm² at 2.37–2.40 Å, Te–P 1.5 per nm² at 2.54–2.59 Å, Te–Sr 7.6 per nm² at 3.24–3.65 Å", "structure": {"cell_A": [[-11.674, 0.0, 0.0], [-5.837, -11.235, 0.0], [0.0, 0.0, 57.6]], "symbols": "P Sr Sr P P P Sr Sr P P P Sr Sr P P Sr Sr P P P Sr Sr P P P Sr Sr P P Sr Sr P P P Sr Sr P P P Sr Sr P P Sr Sr P P P Sr Sr P P P Sr Sr P P Sr Sr P P P Sr Sr P P P Sr Sr P P Sr Sr P P P Sr Sr P P P Sr Sr P P Sr Sr P P P Sr Sr P P P Sr Sr P P Sr Sr P P P Sr Sr P P P Sr Sr P Ga Te Te Te Te Te Ga Ga Te Te Te Te Te Ga Ga Te Te Te Te Te Ga Ga Te Te Te Te Te Ga Ga Te Te Te Te Te Ga Ga Te Te Te Te Te Ga Ga Te Te Te Te Te Ga Ga Te Te Te Te Te Ga Ga Te Te Te Te Te Ga Ga Te Te Te Te Te Ga Ga Te Te Te Te Te Ga Ga Te Te Te Te Te Ga Ga Te Te Te Te Te Ga Ga Te Te Te Te Te Ga", "substrate_atoms": 112, "positions_from_the_learned_potential_A": [[-10.46, -8.52, 6.99], [-10.25, -5.71, 7.8], [-11.63, -11.14, 7.76], [-6.0, -8.2, 8.66], [-8.84, -0.88, 8.57], [-10.19, -2.66, 8.54], [-8.83, -8.95, 9.49], [-7.31, -3.15, 9.74], [-10.23, -4.03, 10.39], [-8.75, -5.72, 10.35], [-5.86, -9.61, 10.49], [-11.66, -6.65, 11.38], [-10.19, -1.02, 11.4], [-10.24, -9.3, 12.17], [-7.35, -1.77, 12.45], [-7.29, -10.02, 13.16], [-8.75, -4.45, 13.21], [-8.76, -1.45, 14.14], [-5.89, -5.32, 14.15], [-7.31, -7.04, 14.17], [-5.86, -2.17, 15.04], [-10.24, -7.79, 15.04], [-7.31, -8.53, 15.92], [-5.89, -10.26, 15.94], [-8.76, -2.89, 15.95], [-8.75, -11.13, 16.87], [-7.29, -5.55, 16.92], [-7.35, -2.57, 17.64], [-10.27, -6.3, 17.96], [-10.21, -3.32, 18.68], [-11.67, -8.98, 18.73], [-5.85, -5.99, 19.65], [-8.81, -9.85, 19.66], [-10.22, -0.34, 19.68], [-8.78, -6.7, 20.56], [-7.32, -1.09, 20.56], [-10.22, -1.83, 21.43], [-8.81, -3.55, 21.45], [-5.85, -7.42, 21.46], [-11.67, -4.43, 22.39], [-10.21, -10.08, 22.44], [-10.27, -7.08, 23.11], [-7.23, -10.92, 23.33], [-7.35, -7.94, 24.09], [-8.76, -2.3, 24.3], [-8.68, -10.57, 24.94], [-5.85, -3.26, 25.26], [-7.3, -4.95, 25.07], [-0.04, -0.04, 26.06], [-10.21, -5.72, 26.17], [-7.38, -6.38, 26.77], [-6.0, -8.16, 27.05], [-8.79, -0.57, 26.95], [-8.94, -9.28, 27.7], [-7.0, -3.48, 28.16], [-7.05, -0.51, 28.21], [-4.62, -8.52, 6.99], [-4.41, -5.71, 7.8], [-17.46, -11.14, 7.76], [-11.84, -8.2, 8.66], [-3.01, -0.88, 8.57], [-4.36, -2.66, 8.54], [-14.66, -8.95, 9.49], [-13.15, -3.15, 9.74], [-4.39, -4.03, 10.39], [-14.58, -5.72, 10.35], [-11.7, -9.61, 10.49], [-5.83, -6.65, 11.38], [-4.36, -1.02, 11.4], [-16.08, -9.3, 12.17], [-1.51, -1.77, 12.45], [-13.13, -10.02, 13.16], [-2.91, -4.45, 13.21], [-2.93, -1.45, 14.14], [-11.73, -5.32, 14.15], [-13.14, -7.04, 14.17], [-11.7, -2.17, 15.04], [-4.4, -7.79, 15.04], [-13.14, -8.53, 15.92], [-11.73, -10.26, 15.94], [-2.93, -2.89, 15.95], [-14.58, -11.13, 16.87], [-13.13, -5.55, 16.92], [-1.51, -2.57, 17.64], [-4.43, -6.3, 17.96], [-4.37, -3.32, 18.68], [-5.83, -8.98, 18.73], [-11.68, -5.99, 19.65], [-14.65, -9.85, 19.66], [-4.39, -0.34, 19.68], [-14.61, -6.7, 20.56], [-1.48, -1.09, 20.56], [-4.39, -1.83, 21.43], [-2.97, -3.55, 21.45], [-11.68, -7.42, 21.46], [-5.83, -4.43, 22.39], [-16.04, -10.08, 22.44], [-4.43, -7.1, 23.14], [-13.23, -10.89, 23.38], [-13.15, -7.91, 24.1], [-2.87, -2.33, 24.39], [-14.62, -10.48, 25.08], [-11.7, -3.23, 25.36], [-13.12, -4.95, 25.19], [-5.7, -0.1, 25.78], [-4.36, -5.75, 26.07], [-13.1, -6.52, 26.85], [-11.76, -8.25, 26.74], [-3.47, -1.56, 27.72], [-14.47, -8.96, 28.18], [-12.91, -3.8, 28.3], [-1.63, -0.65, 28.5], [-2.65, -1.93, 49.87], [-4.23, -3.77, 50.61], [-11.16, -7.54, 50.12], [-11.49, -4.27, 49.78], [-14.76, -7.06, 49.91], [-7.24, -5.59, 49.44], [-5.8, -2.18, 49.27], [-11.64, -8.0, 47.62], [-10.22, -4.6, 47.32], [-2.58, -2.87, 46.9], [-5.98, -5.47, 46.7], [-6.29, -2.54, 46.64], [-13.27, -6.42, 46.25], [-11.83, -2.96, 45.93], [-3.11, -3.36, 44.37], [-4.57, -5.52, 44.07], [-8.56, -3.76, 43.71], [-11.92, -6.4, 43.55], [-12.34, -3.44, 43.39], [-4.66, -1.68, 43.05], [-6.12, -3.84, 42.73], [-9.07, -4.24, 41.17], [-7.61, -0.78, 40.87], [-2.84, -4.64, 40.51], [-3.28, -1.67, 40.35], [-6.63, -4.32, 40.19], [-13.54, -8.18, 39.85], [-12.08, -4.73, 39.53], [-3.36, -5.12, 37.97], [-4.82, -7.28, 37.67], [-11.72, -11.14, 37.31], [-12.16, -8.17, 37.15], [-12.59, -5.21, 36.99], [-4.91, -3.45, 36.65], [-6.36, -5.61, 36.34], [-6.47, -0.43, 34.79], [-7.92, -2.6, 34.47], [-14.83, -6.5, 33.99], [-3.62, -3.54, 34.07], [-4.01, -0.55, 33.85], [-10.87, -4.41, 33.34], [-12.31, -6.52, 33.12], [-15.18, -6.93, 31.39], [-2.23, -3.45, 31.36], [-6.31, -2.12, 31.2], [-12.73, -10.6, 30.6], [-12.69, -7.21, 30.56], [-4.62, -5.32, 29.5], [-3.98, -1.89, 30.01], [-5.57, -7.55, 49.87], [-7.15, -9.39, 50.61], [-8.24, -1.92, 50.12], [-14.41, -9.88, 49.78], [-11.84, -1.44, 49.91], [-10.16, -11.21, 49.44], [-8.72, -7.79, 49.27], [-8.72, -2.38, 47.62], [-13.14, -10.21, 47.32], [-5.5, -8.48, 46.9], [-8.9, -11.09, 46.7], [-9.21, -8.16, 46.64], [-10.36, -0.81, 46.25], [-14.75, -8.58, 45.93], [-6.03, -8.98, 44.37], [-7.49, -11.14, 44.07], [-11.48, -9.38, 43.71], [-9.0, -0.79, 43.55], [-15.26, -9.06, 43.39], [-7.58, -7.3, 43.05], [-9.03, -9.46, 42.73], [-11.99, -9.86, 41.17], [-10.53, -6.4, 40.87], [-5.76, -10.26, 40.51], [-6.2, -7.29, 40.35], [-9.55, -9.94, 40.19], [-10.63, -2.56, 39.85], [-15.0, -10.34, 39.53], [-6.28, -10.74, 37.97], [-1.9, -1.67, 37.67], [-8.81, -5.52, 37.31], [-9.24, -2.55, 37.15], [-15.51, -10.82, 36.99], [-7.83, -9.06, 36.65], [-9.28, -11.23, 36.34], [-9.38, -5.99, 34.74], [-10.78, -8.21, 34.46], [-11.86, -0.91, 34.28], [-6.51, -9.14, 34.11], [-6.9, -6.17, 33.82], [-13.84, -10.02, 33.47], [-9.49, -0.93, 33.1], [-0.77, -1.33, 31.77], [-5.03, -9.01, 30.99], [-8.8, -7.11, 30.18], [-9.76, -4.55, 29.43], [-10.16, -1.36, 30.57], [-8.35, -10.87, 30.66], [-6.29, -7.4, 29.32]], "relaxed_positions_A": [[-10.46, -8.52, 6.99], [-10.25, -5.71, 7.8], [-11.63, -11.14, 7.76], [-6.0, -8.2, 8.66], [-8.84, -0.88, 8.57], [-10.19, -2.66, 8.54], [-8.83, -8.95, 9.49], [-7.31, -3.15, 9.74], [-10.23, -4.03, 10.39], [-8.75, -5.72, 10.35], [-5.86, -9.61, 10.49], [-11.66, -6.65, 11.38], [-10.19, -1.02, 11.4], [-10.24, -9.3, 12.17], [-7.35, -1.77, 12.45], [-7.29, -10.02, 13.16], [-8.75, -4.45, 13.21], [-8.76, -1.45, 14.14], [-5.89, -5.32, 14.15], [-7.31, -7.04, 14.17], [-5.86, -2.17, 15.04], [-10.24, -7.79, 15.04], [-7.31, -8.53, 15.92], [-5.89, -10.26, 15.94], [-8.76, -2.89, 15.95], [-8.75, -11.13, 16.87], [-7.29, -5.55, 16.92], [-7.35, -2.57, 17.64], [-10.27, -6.3, 17.96], [-10.21, -3.32, 18.68], [-11.67, -8.98, 18.73], [-5.85, -5.99, 19.65], [-8.81, -9.85, 19.66], [-10.22, -0.34, 19.68], [-8.78, -6.7, 20.56], [-7.32, -1.09, 20.56], [-10.22, -1.83, 21.43], [-8.81, -3.55, 21.45], [-5.85, -7.42, 21.46], [-11.67, -4.43, 22.39], [-10.21, -10.08, 22.44], [-10.27, -7.1, 23.13], [-7.25, -10.92, 23.35], [-7.34, -7.93, 24.12], [-8.75, -2.31, 24.29], [-8.68, -10.6, 24.96], [-5.85, -3.27, 25.25], [-7.29, -4.96, 25.09], [-0.01, -0.06, 26.07], [-10.23, -5.74, 26.11], [-7.37, -6.39, 26.81], [-6.0, -8.21, 27.08], [-8.77, -0.59, 26.98], [-8.95, -9.27, 27.72], [-7.04, -3.42, 28.13], [-7.0, -0.45, 28.22], [-4.62, -8.52, 6.99], [-4.41, -5.71, 7.8], [-17.46, -11.14, 7.76], [-11.84, -8.2, 8.66], [-3.01, -0.88, 8.57], [-4.36, -2.66, 8.54], [-14.66, -8.95, 9.49], [-13.15, -3.15, 9.74], [-4.39, -4.03, 10.39], [-14.58, -5.72, 10.35], [-11.7, -9.61, 10.49], [-5.83, -6.65, 11.38], [-4.36, -1.02, 11.4], [-16.08, -9.3, 12.17], [-1.51, -1.77, 12.45], [-13.13, -10.02, 13.16], [-2.91, -4.45, 13.21], [-2.93, -1.45, 14.14], [-11.73, -5.32, 14.15], [-13.14, -7.04, 14.17], [-11.7, -2.17, 15.04], [-4.4, -7.79, 15.04], [-13.14, -8.53, 15.92], [-11.73, -10.26, 15.94], [-2.93, -2.89, 15.95], [-14.58, -11.13, 16.87], [-13.13, -5.55, 16.92], [-1.51, -2.57, 17.64], [-4.43, -6.3, 17.96], [-4.37, -3.32, 18.68], [-5.83, -8.98, 18.73], [-11.68, -5.99, 19.65], [-14.65, -9.85, 19.66], [-4.39, -0.34, 19.68], [-14.61, -6.7, 20.56], [-1.48, -1.09, 20.56], [-4.39, -1.83, 21.43], [-2.97, -3.55, 21.45], [-11.68, -7.42, 21.46], [-5.83, -4.43, 22.39], [-16.04, -10.08, 22.44], [-4.44, -7.11, 23.16], [-13.23, -10.88, 23.38], [-13.16, -7.92, 24.09], [-2.89, -2.35, 24.37], [-14.63, -10.52, 25.11], [-11.72, -3.22, 25.36], [-13.13, -4.94, 25.21], [-5.71, -0.11, 25.76], [-4.38, -5.78, 26.06], [-13.11, -6.55, 26.84], [-11.75, -8.26, 26.76], [-3.49, -1.54, 27.75], [-14.52, -8.97, 28.14], [-12.92, -3.81, 28.28], [-1.62, -0.67, 28.52], [-2.66, -1.95, 49.9], [-4.24, -3.79, 50.65], [-11.16, -7.56, 50.15], [-11.5, -4.28, 49.81], [-14.77, -7.08, 49.95], [-7.25, -5.61, 49.47], [-5.81, -2.19, 49.31], [-11.65, -8.02, 47.65], [-10.23, -4.61, 47.36], [-2.59, -2.88, 46.94], [-5.99, -5.49, 46.73], [-6.3, -2.56, 46.67], [-13.28, -6.44, 46.29], [-11.84, -2.98, 45.97], [-3.12, -3.38, 44.4], [-4.58, -5.54, 44.1], [-8.56, -3.77, 43.75], [-11.92, -6.42, 43.58], [-12.35, -3.46, 43.42], [-4.67, -1.7, 43.08], [-6.12, -3.86, 42.77], [-9.08, -4.26, 41.2], [-7.62, -0.8, 40.9], [-2.85, -4.66, 40.55], [-3.29, -1.68, 40.38], [-6.64, -4.34, 40.22], [-13.55, -8.2, 39.88], [-12.08, -4.74, 39.57], [-3.37, -5.14, 38.0], [-4.82, -7.3, 37.7], [-11.73, -11.16, 37.35], [-12.17, -8.18, 37.18], [-12.6, -5.22, 37.02], [-4.92, -3.46, 36.68], [-6.37, -5.62, 36.37], [-6.49, -0.42, 34.82], [-7.92, -2.6, 34.51], [-14.82, -6.47, 34.0], [-3.61, -3.53, 34.1], [-4.02, -0.56, 33.88], [-10.85, -4.43, 33.34], [-12.3, -6.55, 33.12], [-15.17, -6.93, 31.41], [-2.23, -3.45, 31.38], [-6.31, -2.13, 31.24], [-12.7, -10.63, 30.58], [-12.71, -7.21, 30.56], [-4.68, -5.36, 29.53], [-4.0, -1.91, 30.04], [-5.58, -7.56, 49.9], [-7.16, -9.41, 50.65], [-8.25, -1.94, 50.15], [-14.41, -9.9, 49.81], [-11.85, -1.46, 49.95], [-10.16, -11.22, 49.47], [-8.72, -7.81, 49.31], [-8.73, -2.4, 47.65], [-13.15, -10.23, 47.36], [-5.51, -8.5, 46.94], [-8.91, -11.1, 46.73], [-9.21, -8.18, 46.67], [-10.36, -0.82, 46.29], [-14.75, -8.59, 45.97], [-6.04, -8.99, 44.4], [-7.5, -11.15, 44.1], [-11.48, -9.39, 43.75], [-9.0, -0.8, 43.58], [-15.27, -9.07, 43.42], [-7.59, -7.32, 43.08], [-9.04, -9.48, 42.77], [-12.0, -9.88, 41.2], [-10.54, -6.42, 40.9], [-5.77, -10.27, 40.55], [-6.21, -7.3, 40.38], [-9.55, -9.96, 40.22], [-10.63, -2.58, 39.88], [-15.0, -10.36, 39.57], [-6.29, -10.76, 38.0], [-1.91, -1.68, 37.7], [-8.81, -5.54, 37.35], [-9.25, -2.57, 37.18], [-15.51, -10.84, 37.02], [-7.84, -9.08, 36.68], [-9.29, -11.24, 36.37], [-9.38, -5.99, 34.77], [-10.78, -8.22, 34.49], [-11.88, -0.9, 34.3], [-6.51, -9.14, 34.12], [-6.89, -6.19, 33.85], [-13.89, -9.99, 33.58], [-9.48, -0.91, 33.16], [-0.75, -1.35, 31.79], [-5.03, -9.02, 31.07], [-8.8, -7.14, 30.24], [-9.77, -4.62, 29.41], [-10.13, -1.37, 30.61], [-8.31, -10.87, 30.67], [-6.3, -7.45, 29.33]], "largest_force_eV_per_A": 0.018}, "notes_on_the_results": {"warnings": ["The slab of Sr₃P₄ carries a field, by which its levels are put 0.12 eV higher at the interface than in its middle. The values are less sure for that.", "The joined cell has next to no gap in r²SCAN, so the offsets depend on how the states there are filled.", "The joined cell has rearranged, moving an atom of P in Sr₃P₄ by 1.3 Å and an atom of Te in Ga₂Te₅ by 1.4 Å, and another search could end elsewhere.", "The crystals have begun to react or mix, and the values include that. These atoms have lost at least half of their shortest bonds to their own crystal, and are bonded to the other: 1 P of Sr₃P₄ (from P to Ga)."]}, "run_times": ["structure search with the learned potential PET-MAD and D3 (210 atoms): 296 s on 16 vCPUs (Intel Xeon).", "r²SCAN+rVV10 potentials and edges of a bulk crystal in our DFT code, 2 runs (7 to 14 atoms): 7 to 8 s each on 16 vCPUs (AMD EPYC, Intel Xeon).", "HSE06 band edges of a bulk crystal in our DFT code, 2 runs (7 to 14 atoms): 8 to 17 s each on 16 vCPUs (AMD EPYC).", "r²SCAN+rVV10 relaxation of a slab in our DFT code, 3 runs (98 to 210 atoms): 155 to 1,428 s each on 16 vCPUs (Intel Xeon).", "r²SCAN+rVV10 single point of a slab in our DFT code, 3 runs (98 to 210 atoms): 77 to 1,112 s each on 16 vCPUs (Intel Xeon)."]}